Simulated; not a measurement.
{"property": "ideal tensile strength", "host": "Cu6Sn5", "host_structure": "η′-phase", "load": "tension along [1 0 0]", "series": ["Ideal strengths of η′-phase Cu6Sn5", "The ideal strength of η′-phase crystals in tension along [1 0 0]"], "definition": "The crystal is stretched along [1 0 0], which is z, with its atoms and the other five stresses relaxed. The x axis is along [0 1 0]. The ideal strength is the first peak of the true stress against the engineering strain, along a path that keeps the cell's periodicity and the symmetry that the load leaves. It is an upper bound for a crystal with no defects, and real ones usually fail far below it.", "method": "r²SCAN, PBEsol and RPBE each relaxed the crystal and followed its own path, in VASP 6.6.1 (a patched build), in a cell of 22 atoms with 240 k-points and Methfessel–Paxton smearing of 0.2 eV. All values are from plane waves to 600 eV and the PAW datasets Cu_GW and Sn_d_GW. Stresses were corrected for the basis's Pulay stress. An optimiser of ours relaxed whatever the load's symmetry leaves free, until what was left should change the stress by about 1% or 0.02 GPa, though a point, even the peak, can be some 6% high where the crystal is about to give way. The highest point was then nudged, within that symmetry, and relaxed again more tightly. A fall of under 2% or 0.12 GPa isn't counted as a peak. The peak is the highest calculated point, so its strain can be off by half a step, and its stress can be about 2% low. The runs had no spin. There is no spin–orbit coupling, zero-point motion or temperature.", "known_errors": "On the cases calculated so far, the main method missed its check against published measurements, most of them taken from abstracts or at second hand: the limit in tension should be at least the strength of the best whiskers, nanowires and sheets, and was 2.4 times that at the median of 31 axes. But it was over 10% below in 5, mostly fcc metals along [1 1 0], whose measurements are themselves doubtful. Over all, the order was right in 84% of the pairs whose measurements differ by over 30%. In a sample of cases, a finer k-mesh with less smearing moved most peaks by under 1%, but several metals' by up to 7%. Where a curve pauses, the mesh can also decide whether that pause counts as the first peak, and so change the value severalfold. Single points in a second code, our DFT code, on the same structures gave most peak stresses within 2%, and all over 1 GPa within 6%. A metal's first slope is less certain than its peak. ", "doubts": ["Some of these results are doubtful; see the notes after them."], "peak_stress_GPa": {"r2SCAN": 8.02, "PBEsol": 8.41, "RPBE": 6.24}, "agreement": "The methods span 2.17 GPa, or 29% of their mean size.", "strain_at_the_peak_percent": {"r2SCAN": 12.5, "PBEsol": 13.8, "RPBE": 15.0}, "how_the_path_ends": {"r2SCAN, PBEsol and RPBE": "The stress passes through a smooth peak."}, "earlier_instability": "Whether a distortion that the path forbids sets in earlier wasn't tested.", "unstrained_crystal": {"space_group": "C2/c (15)", "conventional_cell_to_which_the_indices_refer": {"r2SCAN": {"a_ang": 11.0, "b_ang": 7.286, "c_ang": 9.801, "beta": 98.49}, "PBEsol": {"a_ang": 10.933, "b_ang": 7.248, "c_ang": 9.746, "beta": 98.52}, "RPBE": {"a_ang": 11.268, "b_ang": 7.47, "c_ang": 10.05, "beta": 98.56}}, "structure_r2SCAN": {"cell_ang": [[-3.643, 0.0, 5.5], [3.643, 0.0, 5.5], [0.0, 9.694, -1.447]], "atoms_ang": ["Cu -0.183 1.969 6.318", "Cu -0.183 2.878 3.958", "Cu 0.183 7.724 3.235", "Cu 0.183 6.816 5.595", "Cu 0.032 5.902 7.990", "Cu 0.032 8.638 0.840", "Cu -0.032 3.791 1.563", "Cu -0.032 1.056 8.713", "Cu 0.000 0.000 0.000", "Cu 0.000 4.847 -0.723", "Cu -2.466 2.423 5.138", "Cu 2.466 7.270 4.415", "Sn 1.188 5.132 3.539", "Sn 1.188 9.408 5.291", "Sn -1.188 4.561 6.014", "Sn -1.188 0.285 4.262", "Sn 1.139 3.462 8.131", "Sn 1.139 1.385 2.145", "Sn -1.139 6.232 1.422", "Sn -1.139 8.309 7.408", "Sn 2.194 2.423 5.138", "Sn -2.194 7.270 4.415"]}}, "path_r2SCAN": {"columns": ["strain_percent", "stress_GPa", "energy_meV_per_atom", "volume_change_percent", "strain_along_x_percent", "strain_along_y_percent", "the_Cu–Sn_bond_that_stretches_most_ang"], "rows": ["0.0 | 0.0 | 0.0 | 0.0 | 0.0 | 0.0 | 2.841", "1.0 | 1.12 | 0.6 | 0.4 | -0.2 | -0.3 | 2.865", "2.5 | 2.67 | 3.8 | 1.1 | -0.6 | -0.8 | 2.901", "5.0 | 4.87 | 14.0 | 2.3 | -1.2 | -1.4 | 2.966", "7.5 | 6.62 | 29.3 | 3.5 | -1.9 | -1.9 | 3.042", "10.0 | 7.68 | 48.2 | 4.5 | -2.7 | -2.4 | 3.137", "11.9 | 7.99 | 64.1 | 5.3 | -3.4 | -2.7 | 3.281", "12.5 | 8.02 | 68.7 | 5.5 | -3.6 | -2.8 | 3.322", "13.1 | 7.96 | 73.9 | 5.7 | -3.9 | -2.8 | 3.386", "13.8 | 7.75 | 78.9 | 5.8 | -4.3 | -2.8 | 3.476", "15.0 | 7.34 | 88.6 | 6.1 | -5.2 | -2.6 | 3.659"]}, "path_PBEsol_strain_percent_and_stress_GPa": "0.0 -0.03; 1.0 1.11; 2.5 2.65; 5.0 4.88; 7.5 6.67; 10.0 7.83; 12.5 8.38; 13.8 8.41; 14.4 8.39; 14.7 8.4; 15.0 8.31; 15.3 8.22; 15.6 8.03; 15.9 7.98; 16.2 7.92; 17.5 7.53", "path_RPBE_strain_percent_and_stress_GPa": "0.0 0.0; 1.0 0.81; 2.5 1.96; 5.0 3.65; 7.5 4.98; 10.0 5.81; 12.5 6.23; 13.8 6.2; 15.0 6.24; 15.6 6.23; 16.2 5.75", "at_the_highest_stress_r2SCAN": {"space_group": "C2/c (15)", "stresses_xx_yy_zz_yz_xz_xy_GPa_tension_positive": [-0.01, 0.0, 8.02, 0.0, 0.0, 0.0], "bonds_in_the_cell_with_their_lengths_unstrained_and_here_ang": ["4 Cu–Sn: 2.84 to 3.32", "2 Cu–Cu: 2.53 to 2.89", "4 Cu–Cu: 2.57 to 2.87", "4 Cu–Sn: 2.71 to 2.88", "4 Cu–Sn: 2.68 to 2.83", "4 Cu–Sn: 2.80 to 2.94", "4 Cu–Cu: 2.52 to 2.64", "14 more sets", "4 Cu–Sn: 2.85 to 2.76", "4 Cu–Sn: 2.81 to 2.71", "4 Cu–Sn: 2.80 to 2.67"], "structure": {"cell_ang": [[-3.512, 0.0, 6.187], [3.512, 0.0, 6.187], [0.0, 9.427, -1.362]], "atoms_ang": ["Cu -0.105 2.020 7.253", "Cu -0.105 2.694 4.440", "Cu 0.105 7.407 3.759", "Cu 0.105 6.733 6.572", "Cu 0.048 5.765 9.269", "Cu 0.048 8.375 1.062", "Cu -0.048 3.662 1.744", "Cu -0.048 1.052 9.950", "Cu 0.000 0.000 0.000", "Cu 0.000 4.714 -0.681", "Cu -2.275 2.357 5.847", "Cu 2.275 7.070 5.165", "Sn 1.134 4.949 3.965", "Sn 1.134 9.191 6.366", "Sn -1.134 4.478 7.047", "Sn -1.134 0.236 4.646", "Sn 1.135 3.366 9.338", "Sn 1.135 1.347 2.355", "Sn -1.135 6.061 1.674", "Sn -1.135 8.080 8.657", "Sn 2.113 2.357 5.847", "Sn -2.113 7.070 5.165"]}}, "notes_on_the_results": {"doubts": ["r²SCAN gave no test of stability. Its run crashed, or ran out of time or memory."]}, "run_times": ["r²SCAN relaxation of the crystal, in VASP (22 atoms): 7,616 s on 32 vCPUs (AMD EPYC).", "r²SCAN relaxations along the path, in VASP, 12 runs (22 atoms): 1,300 to 7,389 s each on 32 vCPUs (AMD EPYC, Intel Xeon).", "phonons and stiffness of the unstrained crystal, in VASP, with no result as it passed its time limit: 36,004 s on 32 vCPUs (AMD EPYC).", "phonons and stiffness of the strained crystal, in VASP, with no result as it passed its time limit: 36,004 s on 32 vCPUs (AMD EPYC).", "PBEsol relaxation of the crystal, in VASP (22 atoms): 2,023 s on 32 vCPUs (AMD EPYC).", "PBEsol relaxations along the path, in VASP, 19 runs (22 atoms): 1,238 to 6,555 s each on 32 vCPUs (AMD EPYC, Intel Xeon).", "RPBE relaxation of the crystal, in VASP (22 atoms): 2,300 s on 32 vCPUs (Intel Xeon).", "RPBE relaxations along the path, in VASP, 20 runs (22 atoms): 1,213 to 24,397 s each on 32 vCPUs (AMD EPYC)."]}